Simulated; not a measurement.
{"series": "Adsorption of the hydrides of Si, P, S and Cl on Si(100)-(2×1), with one H on each dimer atom", "what_changes": "the element", "about": "These values are gathered from the members' own records, and the series may have further members that aren't given here. A pair of members is compared in the methods that have both. The methods disagree on it if two put it in opposite orders, each by more than any stated margin, and it's otherwise too close to tell if one is within that margin. Signs are counted likewise. A percentage is null where the mean size is within the margin. Agreement between methods doesn't show that they're right.", "quantities": [{"quantity": "adsorption energy, in eV", "methods_and_checks": ["Plane-wave PAW DFT, with one adsorbate in a periodic slab's cell. A learned potential proposed the poses, r²SCAN+rVV10 relaxed the best, and the other functionals took its lowest structure, which they relaxed again on metals and left as it was elsewhere, so another form may be lower in them. Each value is for the lowest structure found in which the adsorbate stays whole, counted from the clean slab and the free adsorbate, and is negative for binding. A member that reacted in every start, or in effect in its lowest structure, is missing. Reactions weren't searched for and no barrier was calculated, so a member with no remark on a lower product may be only metastable too. Members can also differ in their cell, as each one's coverage shows, and unlike surfaces in their slab's thickness and in how fully they're ended."], "members": [{"member": "SiH4", "note": "0.8 per nm²; no bond to the surface; its class is unchecked against measurements", "r²SCAN+rVV10": -0.19, "rev-vdW-DF2": -0.2, "RPBE-D3": -0.18, "HSE06-D3": -0.3, "ωB97M-V": -0.27}, {"member": "PH3", "note": "0.8 per nm²; no bond to the surface; its class is unchecked against measurements", "r²SCAN+rVV10": -0.2, "rev-vdW-DF2": -0.21, "RPBE-D3": -0.17, "HSE06-D3": -0.32, "ωB97M-V": -0.29}, {"member": "H2S", "note": "0.8 per nm²; no bond to the surface; its class is unchecked against measurements", "r²SCAN+rVV10": -0.19, "rev-vdW-DF2": -0.19, "RPBE-D3": -0.18, "HSE06-D3": -0.27, "ωB97M-V": -0.25}, {"member": "HCl", "note": "0.8 per nm²; no bond to the surface; its class is unchecked against measurements", "r²SCAN+rVV10": -0.17, "rev-vdW-DF2": -0.17, "RPBE-D3": -0.16, "HSE06-D3": -0.22, "ωB97M-V": -0.19}], "agreement": {"margin": 0.05, "all methods": {"on_each_member's_sign": {"agree": 4, "disagree": 0}, "on_each_pair's_order": {"agree": 0, "disagree": 0, "too_close_to_tell": 6}}, "rev-vdW-DF2 against r²SCAN+rVV10": {"on_each_member's_sign": {"agree": 4, "disagree": 0}, "on_each_pair's_order": {"agree": 0, "disagree": 0, "too_close_to_tell": 6}, "mean_difference": -0.005, "mean_absolute_difference_as_percent_of_the_mean_size": 2.7, "mean_absolute_difference_in_changes_between_members_as_percent_of_their_mean_size": null}, "RPBE-D3 against r²SCAN+rVV10": {"on_each_member's_sign": {"agree": 4, "disagree": 0}, "on_each_pair's_order": {"agree": 0, "disagree": 0, "too_close_to_tell": 6}, "mean_difference": 0.015, "mean_absolute_difference_as_percent_of_the_mean_size": 8.0, "mean_absolute_difference_in_changes_between_members_as_percent_of_their_mean_size": null}, "HSE06-D3 against r²SCAN+rVV10": {"on_each_member's_sign": {"agree": 4, "disagree": 0}, "on_each_pair's_order": {"agree": 0, "disagree": 0, "too_close_to_tell": 6}, "mean_difference": -0.09, "mean_absolute_difference_as_percent_of_the_mean_size": 48.0, "mean_absolute_difference_in_changes_between_members_as_percent_of_their_mean_size": null}, "ωB97M-V against r²SCAN+rVV10": {"on_each_member's_sign": {"agree": 4, "disagree": 0}, "on_each_pair's_order": {"agree": 0, "disagree": 0, "too_close_to_tell": 6}, "mean_difference": -0.0625, "mean_absolute_difference_as_percent_of_the_mean_size": 33.3, "mean_absolute_difference_in_changes_between_members_as_percent_of_their_mean_size": null}}}]}